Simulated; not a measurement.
{"material": "Pnma Sr₂Ge(100) on R-3c Ga₂O₃(10-11)", "family": "junctions of semiconductors and insulators", "design": {"substrate": "Ga2O3 R-3c", "film": "Sr2Ge", "fit": 1}, "method": "One abrupt interface between two stoichiometric slabs in vacuum, at 0 K, with the film strained to the substrate. Indices are on the axes of each space group's standard setting. Each crystal was relaxed beforehand in r²SCAN+rVV10 in VASP. The learned potential PET-MAD ranked its faces and endings, and with D3 chose the arrangement, and but for magnetic metals and some other magnets set the film's thinning and inner displacements and each slab's far face, which DFT holds as they are. r²SCAN+rVV10 in our DFT code (PAW, 480 eV, dipole correction) relaxed up to 6 Å on each side of the interface, and the same atoms of each slab alone, for up to three pairs of endings. The values are those of the pair with the highest work of separation less the cost of its two cuts, which is the potential's less what the bare slabs gain in DFT. Band edges are those of the unstrained bulk crystals in HSE06, plus any spin–orbit shift from r²SCAN in VASP, lined up by the atoms' potentials in each slab's middle, and followed to the interface along any field there.", "check_against_measurements": {"summary": "The valence offsets were compared with published measurements on 103 pairs, whatever face was measured, and the conduction offsets on 40, many of them derived from measured gaps. They were 0.91 and 0.93 eV off (root mean square). Half of the valence offsets were within 0.38 eV, but 19 missed by over 1 eV, and the worst by 3.9 eV. Sorted afterwards, those with a face that is said to be made neutral by a partly filled plane, or with a warning of a field, did no better than predicting no change, and those with a gap of over 6 eV were about 1.2 eV off. The work and the dipole are unchecked. About a fifth of the library was added after this comparison: most of its magnets, ordered alloys and semimetals, every crystal of over 24 atoms, and those with Pr, Nd or a noble gas.", "properties": {"valence offset": {"bar": "missed, with a mean error in a change of 0.92 eV, against a bar of 0.35 and 1.76 for predicting no change", "least_change_taken_as_resolved": "0.95 eV"}, "conduction offset": {"bar": "missed, with a mean error in a change of 0.70 eV, against a bar of 0.35 and 1.42 for predicting no change", "least_change_taken_as_resolved": "0.95 eV"}}}, "known_limit": "Our DFT code often warns that a k-mesh, which is shifted off Γ, lacks the crystal's symmetry. For 107 bulk crystals with that warning, the HSE06 gaps were within 0.1 eV of VASP's. Its effect on the slabs is untested.", "warnings": ["Nothing tests how far the two crystals would react in time, or whether this interface could be grown. Other faces, endings or oxygen contents can give very different values."], "substrate": {"formula": "Ga2O3", "space_group": "R-3c", "lattice_lengths_A": [4.985, 4.985, 13.421], "face": "(10-11)", "cells_in_the_ending": 1, "outer_planes_before_relaxing": "O, Ga at 0.4 Å, O at 0.8 Å, Ga at 1.2 Å", "on_the_relaxed_bare_face": "each element's outermost atom lies at a depth of 0.0 Å for O and 0.7 Å for Ga", "hse06_gap_eV": 4.63, "r2scan_rvv10_gap_without_spin_orbit_coupling_eV": 3.53, "spin_orbit_coupling_included": true, "bare_ionisation_energy_eV": 9.11, "bare_electron_affinity_eV": 4.48}, "film": {"formula": "Sr2Ge", "space_group": "Pnma", "lattice_lengths_A": [8.11, 5.14, 9.569], "face": "(100)", "cells_in_the_ending": 1, "outer_planes_before_relaxing": "Sr, Sr at 1.1 Å, Ge₂ at 1.9 Å, Sr at 2.7 Å", "on_the_relaxed_bare_face": "each element's outermost atom lies at a depth of 0.0 Å for Sr and 1.2 Å for Ge", "note": "The lattice lengths are the unstrained crystal's, and the bare levels the strained film's.", "hse06_gap_eV": 0.78, "r2scan_rvv10_gap_without_spin_orbit_coupling_eV": 0.64, "spin_orbit_coupling_included": true, "bare_ionisation_energy_eV": 2.18, "bare_electron_affinity_eV": 1.39}, "fit": "1 cell of Sr₂Ge(100) on 2 of Ga₂O₃(10-11), with [010] along [1-210], in 46.9 Å² and 126 atoms; the film is strained by −1.8% and −3.0% in the plane and +1.7% along its normal", "values": {"valence_offset_eV": 4.06, "conduction_offset_eV": 0.21, "work_of_separation_J_per_m2": 2.15, "shortest_distance_across_A": 2.31, "interface_dipole_eV": -2.88, "alignment": "staggered (type II), with the lower conduction edge in Ga₂O₃ and the higher valence edge in Sr₂Ge"}, "standard_errors": {}, "definitions": {"valence_offset_eV": "The film's valence edge less the substrate's.", "conduction_offset_eV": "The film's conduction edge less the substrate's.", "work_of_separation_J_per_m2": "The energy to part the interface into two relaxed slabs, with the film still strained.", "shortest_distance_across_A": "The shortest distance between an atom of the substrate and one of the film.", "interface_dipole_eV": "How far joining raises the film's levels against the substrate's, from where a common vacuum level puts them."}, "search": ["the learned potential PET-MAD, with D3's dispersion, relaxed 32 placings, and has a work of separation of 2.25 J/m² for this one", "Ga₂O₃ ends, before relaxing and in one cell of its face, in O, Ga at 0.4 Å, O at 0.8 Å, Ga at 1.2 Å", "Sr₂Ge ends, before relaxing and in one cell of its face, in Sr, Sr at 1.1 Å, Ge₂ at 1.9 Å, Sr at 2.7 Å"], "other_endings": [], "bonding": "shortest distance across 2.31 Å (Sr–O, the film's atom first); contacts within 1.17 times their covalent radii and 0.7 Å of both atoms' shortest: Sr–O 14.9 per nm² at 2.31–2.75 Å, Ge–Ga 4.3 per nm² at 2.52–2.72 Å", "structure": {"cell_A": [[4.985, 0.0, 0.0], [0.0, 9.399, 0.0], [0.0, 0.0, 56.0]], "symbols": "O Ga O Ga O O Ga O Ga O O Ga O Ga O O Ga O Ga O O Ga O Ga O O Ga O Ga O O Ga O Ga O O Ga O Ga O O Ga O Ga O O Ga O Ga O O Ga O Ga O O Ga O Ga O O Ga O Ga O O Ga O Ga O O Ga O Ga O O Ga O Ga O O Ga O Ga O O Ga O Ga O Sr Sr Ge Ge Sr Sr Sr Sr Ge Ge Sr Sr Sr Sr Ge Ge Sr Sr Sr Sr Ge Ge Sr Sr Sr Sr Ge Ge Sr Sr Sr Sr Ge Ge Sr Sr", "substrate_atoms": 90, "positions_from_the_learned_potential_A": [[1.04, 4.53, 6.66], [2.55, 3.93, 7.4], [3.79, 2.56, 7.51], [2.79, 0.97, 7.87], [0.96, 0.72, 8.15], [1.71, 3.15, 8.96], [0.03, 2.32, 9.06], [3.58, 0.95, 9.63], [2.49, 4.29, 10.21], [4.25, 3.58, 10.4], [0.78, 1.32, 10.87], [2.5, 0.6, 11.23], [1.49, 3.94, 11.75], [0.0, 2.58, 12.12], [3.25, 1.84, 12.5], [4.23, 4.33, 12.94], [2.49, 3.58, 13.31], [0.98, 2.24, 13.74], [2.49, 0.89, 14.18], [4.23, 0.15, 14.55], [3.25, 2.64, 14.99], [0.0, 1.89, 15.37], [1.51, 0.55, 15.8], [2.49, 3.9, 16.23], [0.76, 3.16, 16.61], [4.23, 0.95, 17.05], [2.49, 0.21, 17.42], [3.47, 3.56, 17.85], [0.0, 2.22, 18.29], [1.74, 1.47, 18.66], [0.76, 3.96, 19.1], [2.5, 3.25, 19.48], [3.98, 1.89, 19.92], [2.47, 0.53, 20.3], [3.28, 4.43, 20.79], [1.7, 2.21, 21.28], [4.93, 1.53, 21.52], [3.53, 0.13, 21.9], [2.49, 3.41, 22.56], [4.15, 2.56, 22.93], [0.81, 0.36, 23.56], [0.19, 4.69, 23.48], [1.27, 3.28, 24.16], [4.96, 1.77, 24.62], [3.36, 0.62, 24.95], [3.53, 9.23, 6.66], [0.05, 8.63, 7.4], [1.29, 7.26, 7.51], [0.3, 5.67, 7.87], [3.45, 5.42, 8.15], [4.2, 7.85, 8.96], [2.52, 7.02, 9.06], [1.09, 5.65, 9.63], [4.98, 8.99, 10.21], [1.75, 8.27, 10.4], [3.27, 6.02, 10.87], [0.01, 5.3, 11.23], [3.98, 8.64, 11.75], [2.49, 7.28, 12.12], [0.76, 6.54, 12.5], [1.74, 9.03, 12.94], [0.0, 8.28, 13.31], [3.47, 6.94, 13.74], [0.0, 5.59, 14.18], [1.74, 4.85, 14.55], [0.76, 7.34, 14.99], [2.49, 6.59, 15.37], [4.01, 5.25, 15.8], [0.0, 8.6, 16.23], [3.25, 7.86, 16.61], [1.74, 5.65, 17.05], [0.0, 4.91, 17.42], [0.98, 8.26, 17.85], [2.49, 6.92, 18.29], [4.23, 6.17, 18.66], [3.25, 8.66, 19.1], [4.98, 7.92, 19.43], [1.5, 6.57, 19.89], [4.96, 5.22, 20.3], [0.74, 9.2, 20.72], [4.2, 6.89, 21.14], [2.45, 6.23, 21.5], [1.06, 4.86, 21.88], [4.97, 8.15, 22.32], [1.69, 7.52, 22.66], [3.35, 5.02, 23.41], [2.6, 9.15, 23.47], [3.83, 7.65, 23.85], [2.83, 6.25, 24.74], [0.93, 5.95, 24.67], [3.04, 2.51, 49.34], [3.03, 6.42, 48.93], [0.54, 4.37, 48.12], [3.05, 9.12, 47.57], [0.55, 1.33, 46.92], [0.55, 7.08, 45.99], [3.04, 3.8, 45.57], [3.04, 0.02, 44.41], [0.55, 1.74, 43.71], [3.04, 6.44, 43.61], [0.55, 4.74, 42.84], [0.55, 8.49, 41.77], [3.04, 2.42, 41.42], [3.04, 6.17, 40.35], [0.55, 4.47, 39.58], [3.04, 9.17, 39.49], [0.55, 1.47, 38.72], [0.54, 7.11, 37.64], [3.04, 3.79, 37.3], [3.04, 0.04, 36.23], [0.55, 1.74, 35.46], [3.04, 6.44, 35.36], [0.55, 4.74, 34.59], [0.55, 8.49, 33.52], [3.04, 2.42, 33.18], [3.04, 6.17, 32.1], [0.55, 4.47, 31.34], [3.04, 9.17, 31.24], [0.55, 1.43, 30.41], [0.55, 7.29, 29.41], [3.13, 3.78, 29.18], [2.92, 0.36, 27.29], [0.4, 1.82, 27.43], [3.15, 6.49, 27.28], [0.82, 4.54, 26.52], [0.33, 8.16, 25.55]], "relaxed_positions_A": [[1.04, 4.53, 6.66], [2.55, 3.93, 7.4], [3.79, 2.56, 7.51], [2.79, 0.97, 7.87], [0.96, 0.72, 8.15], [1.71, 3.15, 8.96], [0.03, 2.32, 9.06], [3.58, 0.95, 9.63], [2.49, 4.29, 10.21], [4.25, 3.58, 10.4], [0.78, 1.32, 10.87], [2.5, 0.6, 11.23], [1.49, 3.94, 11.75], [0.0, 2.58, 12.12], [3.25, 1.84, 12.5], [4.23, 4.33, 12.94], [2.49, 3.58, 13.31], [0.98, 2.24, 13.74], [2.49, 0.89, 14.18], [4.23, 0.15, 14.55], [3.25, 2.64, 14.99], [0.0, 1.89, 15.37], [1.51, 0.55, 15.8], [2.49, 3.9, 16.23], [0.76, 3.16, 16.61], [4.23, 0.95, 17.05], [2.49, 0.21, 17.42], [3.47, 3.56, 17.85], [0.0, 2.22, 18.29], [1.74, 1.47, 18.66], [0.76, 3.96, 19.1], [2.5, 3.25, 19.51], [3.98, 1.9, 19.92], [2.47, 0.53, 20.32], [3.28, 4.45, 20.77], [1.7, 2.23, 21.26], [4.93, 1.53, 21.56], [3.52, 0.15, 21.89], [2.48, 3.4, 22.6], [4.13, 2.56, 22.94], [0.79, 0.39, 23.5], [0.19, 4.71, 23.47], [1.27, 3.29, 24.13], [4.94, 1.76, 24.66], [3.35, 0.58, 24.96], [3.53, 9.23, 6.66], [0.05, 8.63, 7.4], [1.29, 7.26, 7.51], [0.3, 5.67, 7.87], [3.45, 5.42, 8.15], [4.2, 7.85, 8.96], [2.52, 7.02, 9.06], [1.09, 5.65, 9.63], [4.98, 8.99, 10.21], [1.75, 8.27, 10.4], [3.27, 6.02, 10.87], [0.01, 5.3, 11.23], [3.98, 8.64, 11.75], [2.49, 7.28, 12.12], [0.76, 6.54, 12.5], [1.74, 9.03, 12.94], [0.0, 8.28, 13.31], [3.47, 6.94, 13.74], [0.0, 5.59, 14.18], [1.74, 4.85, 14.55], [0.76, 7.34, 14.99], [2.49, 6.59, 15.37], [4.01, 5.25, 15.8], [0.0, 8.6, 16.23], [3.25, 7.86, 16.61], [1.74, 5.65, 17.05], [0.0, 4.91, 17.42], [0.98, 8.26, 17.85], [2.49, 6.92, 18.29], [4.23, 6.17, 18.66], [3.25, 8.66, 19.1], [4.99, 7.92, 19.46], [1.51, 6.58, 19.88], [4.96, 5.22, 20.31], [0.74, 9.21, 20.71], [4.21, 6.91, 21.12], [2.47, 6.22, 21.52], [1.05, 4.87, 21.87], [4.98, 8.16, 22.33], [1.7, 7.53, 22.64], [3.35, 5.05, 23.35], [2.6, 9.14, 23.47], [3.85, 7.65, 23.82], [2.85, 6.23, 24.75], [0.93, 5.96, 24.65], [3.0, 2.5, 49.29], [2.99, 6.41, 48.88], [0.5, 4.36, 48.07], [3.01, 9.11, 47.52], [0.51, 1.32, 46.87], [0.51, 7.07, 45.94], [3.0, 3.79, 45.52], [3.0, 0.01, 44.36], [0.51, 1.73, 43.66], [3.0, 6.43, 43.56], [0.51, 4.73, 42.79], [0.51, 8.49, 41.72], [3.0, 2.41, 41.37], [3.0, 6.16, 40.3], [0.51, 4.46, 39.53], [3.0, 9.16, 39.44], [0.51, 1.46, 38.67], [0.51, 7.1, 37.59], [3.0, 3.78, 37.25], [3.0, 0.03, 36.18], [0.51, 1.73, 35.41], [3.0, 6.43, 35.31], [0.51, 4.73, 34.54], [0.51, 8.49, 33.47], [3.0, 2.41, 33.13], [3.0, 6.16, 32.05], [0.51, 4.46, 31.29], [3.0, 9.16, 31.19], [0.51, 1.44, 30.35], [0.52, 7.28, 29.41], [3.09, 3.78, 29.12], [2.89, 0.31, 27.32], [0.37, 1.81, 27.35], [3.13, 6.48, 27.25], [0.76, 4.57, 26.51], [0.33, 8.16, 25.54]], "largest_force_eV_per_A": 0.07}, "run_times": ["structure search with the learned potential PET-MAD and D3 (126 atoms): 256 s on 16 vCPUs (Intel Xeon).", "r²SCAN+rVV10 potentials and edges of a bulk crystal in our DFT code, 2 runs (10 to 12 atoms): 5 to 7 s each on 16 vCPUs (AMD EPYC).", "HSE06 band edges of a bulk crystal in our DFT code, 2 runs (10 to 12 atoms): 7 to 15 s each on 16 vCPUs (AMD EPYC, Intel Xeon).", "r²SCAN+rVV10 relaxation of a slab in our DFT code, 3 runs (36 to 126 atoms): 47 to 562 s each on 16 vCPUs (Intel Xeon).", "r²SCAN+rVV10 single point of a slab in our DFT code, 3 runs (36 to 126 atoms): 27 to 120 s each on 16 vCPUs (AMD EPYC, Intel Xeon)."]}